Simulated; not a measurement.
{"series": "added HF, on a rearranged form of fluorinated β-Ga₂O₃(010), with terminal F and bridging F", "what_changes": "the coverage", "about": "These values are gathered from the members' own records, and the series may have further members that aren't given here. A pair of members is compared in the methods that have both. The methods disagree on it if two put it in opposite orders, each by more than any stated margin, and it's otherwise too close to tell if one is within that margin. Signs are counted likewise. A percentage is null where the mean size is within the margin. Agreement between methods doesn't show that they're right.", "quantities": [{"quantity": "the mean energy of HF(g) → HF(surface, split or whole), in eV", "methods_and_checks": ["r²SCAN+rVV10, on the lowest structures that a search on learned potentials and DFT's relaxations found. A mean or a change counts from the starting surface. RPBE, rev-vdW-DF2 and HSE06 are single points on the r²SCAN+rVV10 structures and lattice, and of those only rev-vdW-DF2 has dispersion. The cell keeps the untreated lattice, so a modified layer can be strained. Energies have no zero-point, thermal or spin–orbit terms, and none is a barrier. These values haven't been checked against measurements. The starting surface is a rearranged form, which a search with nothing added found below the surface as it was first made."], "members": [{"member": "0.7 per nm², or 1/2 for each (1×1) cell of the unreconstructed face", "note": "Back bonds broken in the cell: 3. Added atoms that lie beneath a neighbour, other than H on N, O or a halogen: 0. Atoms other than H, N, O, S and halogens that lie over 1.2 Å from the starting places that they best match: 1 Ga (up to 1.9 Å). Still whole: 0 of the 1 HF.", "r²SCAN+rVV10": -0.66, "RPBE": -0.9, "rev-vdW-DF2": -0.73, "HSE06": -0.71}, {"member": "1.5 per nm², or 1 for each (1×1) cell of the unreconstructed face", "note": "Back bonds broken in the cell: 4 (1 of them to the starting surface's bridging OH, NHₓ or F). Added atoms that lie beneath a neighbour, other than H on N, O or a halogen: 0. Atoms other than H, N, O, S and halogens that lie over 1.2 Å from the starting places that they best match: 1 Ga (up to 2.7 Å). Still whole: 1 of the 2 HF. New bonds among the surface's own atoms: 1 Ga–O.", "r²SCAN+rVV10": -0.71, "RPBE": -0.6, "rev-vdW-DF2": -0.69, "HSE06": -0.62}, {"member": "2.9 per nm², or 2 for each (1×1) cell of the unreconstructed face", "note": "Back bonds broken in the cell: 28 (13 of them to the starting surface's bridging OH, NHₓ or F). Added atoms that lie beneath a neighbour, other than H on N, O or a halogen: 0. Atoms other than H, N, O, S and halogens that lie over 1.2 Å from the starting places that they best match: 7 Ga (up to 2.0 Å). Still whole: 1 of the 4 HF. New bonds among the surface's own atoms: 13 Ga–O and 9 Ga–F. These changes count from the rearranged start. Of the back bonds of the surface as it was first made it breaks fewer (6), so some may only undo that rearrangement. Formed, and still on the surface: 1 H₃O⁺.", "r²SCAN+rVV10": -0.96, "RPBE": -0.53, "rev-vdW-DF2": -0.85, "HSE06": -0.73}, {"member": "4.4 per nm², or 3 for each (1×1) cell of the unreconstructed face", "note": "Back bonds broken in the cell: 33 (14 of them to the starting surface's bridging OH, NHₓ or F). Added atoms that lie beneath a neighbour, other than H on N, O or a halogen: 2. Atoms other than H, N, O, S and halogens that lie over 1.2 Å from the starting places that they best match: 12 Ga (up to 2.2 Å). With so many moved, another matching of the atoms could give far fewer broken and new bonds. Still whole: 2 of the 6 HF. New bonds among the surface's own atoms: 13 Ga–O and 10 Ga–F. These changes count from the rearranged start. Of the back bonds of the surface as it was first made it breaks fewer (4), so some may only undo that rearrangement. Formed, and still on the surface: 2 H₂O (2 bonded to an atom of the surface).", "r²SCAN+rVV10": -1.02, "RPBE": -0.55, "rev-vdW-DF2": -0.88, "HSE06": -0.77}, {"member": "5.8 per nm², or 4 for each (1×1) cell of the unreconstructed face", "note": "Back bonds broken in the cell: 36 (13 of them to the starting surface's bridging OH, NHₓ or F). Added atoms that lie beneath a neighbour, other than H on N, O or a halogen: 2. Atoms other than H, N, O, S and halogens that lie over 1.2 Å from the starting places that they best match: 12 Ga (up to 3.8 Å; 2 lifted by over 1.5 Å, and at most 2.2). With so many moved, another matching of the atoms could give far fewer broken and new bonds. Still whole: 1 of the 8 HF. New bonds among the surface's own atoms: 12 Ga–O and 8 Ga–F. These changes count from the rearranged start. Of the back bonds of the surface as it was first made it breaks fewer (9), so some may only undo that rearrangement. Formed, and still on the surface: 1 H₂O (1 bonded to an atom of the surface) and 1 H₃O⁺.", "r²SCAN+rVV10": -1.02, "RPBE": -0.66, "rev-vdW-DF2": -0.91, "HSE06": -0.83}], "agreement": {"margin": 0.03, "all methods": {"on_each_member's_sign": {"agree": 5, "disagree": 0}, "on_each_pair's_order": {"agree": 2, "disagree": 6, "too_close_to_tell": 2}}, "RPBE against r²SCAN+rVV10": {"on_each_member's_sign": {"agree": 5, "disagree": 0}, "on_each_pair's_order": {"agree": 2, "disagree": 6, "too_close_to_tell": 2}, "mean_difference": 0.226, "mean_absolute_difference_as_percent_of_the_mean_size": 36.8, "mean_absolute_difference_in_changes_between_members_as_percent_of_their_mean_size": 168.9}, "rev-vdW-DF2 against r²SCAN+rVV10": {"on_each_member's_sign": {"agree": 5, "disagree": 0}, "on_each_pair's_order": {"agree": 7, "disagree": 1, "too_close_to_tell": 2}, "mean_difference": 0.062, "mean_absolute_difference_as_percent_of_the_mean_size": 10.3, "mean_absolute_difference_in_changes_between_members_as_percent_of_their_mean_size": 49.5}, "HSE06 against r²SCAN+rVV10": {"on_each_member's_sign": {"agree": 5, "disagree": 0}, "on_each_pair's_order": {"agree": 7, "disagree": 1, "too_close_to_tell": 2}, "mean_difference": 0.142, "mean_absolute_difference_as_percent_of_the_mean_size": 18.5, "mean_absolute_difference_in_changes_between_members_as_percent_of_their_mean_size": 71.8}}}, {"quantity": "the rise of the vacuum level over the slab's inside, in eV", "methods_and_checks": ["r²SCAN+rVV10, on the lowest structures that a search on learned potentials and DFT's relaxations found. A mean or a change counts from the starting surface. RPBE, rev-vdW-DF2 and HSE06 are single points on the r²SCAN+rVV10 structures and lattice, and of those only rev-vdW-DF2 has dispersion. The cell keeps the untreated lattice, so a modified layer can be strained. Energies have no zero-point, thermal or spin–orbit terms, and none is a barrier. These values haven't been checked against measurements. The starting surface is a rearranged form, which a search with nothing added found below the surface as it was first made. A rebuilt layer's shift of levels depends on the structure that its search ended in, which all the methods share. In 76 such layers a second search moved it by a mean 22% (0.24 eV) in r²SCAN+rVV10, and by up to 2 eV, with a change of sign. It moved 78 plain overlayers' shifts by a mean 4%, and seven of those by 0.05 to 0.5 eV."], "members": [{"member": "0.7 per nm², or 1/2 for each (1×1) cell of the unreconstructed face", "r²SCAN+rVV10": -0.07, "RPBE": -0.05, "rev-vdW-DF2": -0.06, "HSE06": -0.06}, {"member": "1.5 per nm², or 1 for each (1×1) cell of the unreconstructed face", "r²SCAN+rVV10": -0.04, "RPBE": -0.03, "rev-vdW-DF2": -0.04, "HSE06": -0.04}, {"member": "2.9 per nm², or 2 for each (1×1) cell of the unreconstructed face", "r²SCAN+rVV10": -0.26, "RPBE": -0.25, "rev-vdW-DF2": -0.25, "HSE06": -0.26}, {"member": "4.4 per nm², or 3 for each (1×1) cell of the unreconstructed face", "r²SCAN+rVV10": -0.81, "RPBE": -0.78, "rev-vdW-DF2": -0.79, "HSE06": -0.81}, {"member": "5.8 per nm², or 4 for each (1×1) cell of the unreconstructed face", "r²SCAN+rVV10": -1.34, "RPBE": -1.27, "rev-vdW-DF2": -1.29, "HSE06": -1.37}], "agreement": {"margin": 0.03, "all methods": {"on_each_member's_sign": {"agree": 4, "disagree": 0, "too_close_to_tell": 1}, "on_each_pair's_order": {"agree": 9, "disagree": 0, "too_close_to_tell": 1}}, "RPBE against r²SCAN+rVV10": {"on_each_member's_sign": {"agree": 4, "disagree": 0, "too_close_to_tell": 1}, "on_each_pair's_order": {"agree": 9, "disagree": 0, "too_close_to_tell": 1}, "mean_difference": 0.028, "mean_absolute_difference_as_percent_of_the_mean_size": 5.6, "mean_absolute_difference_in_changes_between_members_as_percent_of_their_mean_size": 4.2}, "rev-vdW-DF2 against r²SCAN+rVV10": {"on_each_member's_sign": {"agree": 5, "disagree": 0}, "on_each_pair's_order": {"agree": 9, "disagree": 0, "too_close_to_tell": 1}, "mean_difference": 0.018, "mean_absolute_difference_as_percent_of_the_mean_size": 3.6, "mean_absolute_difference_in_changes_between_members_as_percent_of_their_mean_size": 3.3}, "HSE06 against r²SCAN+rVV10": {"on_each_member's_sign": {"agree": 5, "disagree": 0}, "on_each_pair's_order": {"agree": 9, "disagree": 0, "too_close_to_tell": 1}, "mean_difference": -0.004, "mean_absolute_difference_as_percent_of_the_mean_size": 1.6, "mean_absolute_difference_in_changes_between_members_as_percent_of_their_mean_size": 2.4}}}, {"quantity": "the energy to take off GaF₃(g), in eV", "methods_and_checks": ["r²SCAN+rVV10. Each value is one local removal from the lowest structure that a search found, with ligands from within 5 Å. What stays behind was only relaxed, so a value is an upper bound, and can jump by several eV between members with the atom that was within reach and how well its hole heals. All the methods share those structures, so their agreement doesn't make such a jump a trend in etching. None has been checked against a measurement. RPBE, rev-vdW-DF2 and HSE06 are single points on the r²SCAN+rVV10 structures and lattice, and of those only rev-vdW-DF2 has dispersion. The cell keeps the untreated lattice, so a modified layer can be strained. Energies have no zero-point, thermal or spin–orbit terms, and none is a barrier."], "members": [{"member": "0.7 per nm², or 1/2 for each (1×1) cell of the unreconstructed face", "note": "Bonds cut: 1 Ga–O and 2 Ga–F. It had 3 of its 3 ligands already.", "r²SCAN+rVV10": 4.47, "RPBE": 2.72, "rev-vdW-DF2": 3.76, "HSE06": 3.68}, {"member": "1.5 per nm², or 1 for each (1×1) cell of the unreconstructed face", "note": "Bonds cut: 2 Ga–O, 1 Ga–F and 1 F–H. It had 3 of its 3 ligands already.", "r²SCAN+rVV10": 2.81, "RPBE": 1.33, "rev-vdW-DF2": 2.27, "HSE06": 2.09}, {"member": "2.9 per nm², or 2 for each (1×1) cell of the unreconstructed face", "note": "Bonds cut: 2 Ga–O and 2 Ga–F. It had 3 of its 3 ligands already.", "r²SCAN+rVV10": 3.14, "RPBE": 1.35, "rev-vdW-DF2": 2.48, "HSE06": 2.31}, {"member": "4.4 per nm², or 3 for each (1×1) cell of the unreconstructed face", "note": "Bonds cut: 3 Ga–O, 3 Ga–F and 1 F–H. It had 2 of its 3 ligands, but by the net change it left 1 of those behind, and took 2 from other atoms.", "r²SCAN+rVV10": 3.16, "RPBE": 0.94, "rev-vdW-DF2": 2.35, "HSE06": 2.14}, {"member": "5.8 per nm², or 4 for each (1×1) cell of the unreconstructed face", "note": "Bonds cut: 3 Ga–F. It had 3 of its 3 ligands already.", "r²SCAN+rVV10": 3.13, "RPBE": 1.39, "rev-vdW-DF2": 2.41, "HSE06": 2.4}], "agreement": {"margin": 0.03, "all methods": {"on_each_member's_sign": {"agree": 5, "disagree": 0}, "on_each_pair's_order": {"agree": 5, "disagree": 2, "too_close_to_tell": 3}}, "RPBE against r²SCAN+rVV10": {"on_each_member's_sign": {"agree": 5, "disagree": 0}, "on_each_pair's_order": {"agree": 5, "disagree": 1, "too_close_to_tell": 4}, "mean_difference": -1.8, "mean_absolute_difference_as_percent_of_the_mean_size": 53.7, "mean_absolute_difference_in_changes_between_members_as_percent_of_their_mean_size": 45.7}, "rev-vdW-DF2 against r²SCAN+rVV10": {"on_each_member's_sign": {"agree": 5, "disagree": 0}, "on_each_pair's_order": {"agree": 7, "disagree": 0, "too_close_to_tell": 3}, "mean_difference": -0.688, "mean_absolute_difference_as_percent_of_the_mean_size": 20.6, "mean_absolute_difference_in_changes_between_members_as_percent_of_their_mean_size": 17.9}, "HSE06 against r²SCAN+rVV10": {"on_each_member's_sign": {"agree": 5, "disagree": 0}, "on_each_pair's_order": {"agree": 7, "disagree": 0, "too_close_to_tell": 3}, "mean_difference": -0.818, "mean_absolute_difference_as_percent_of_the_mean_size": 24.5, "mean_absolute_difference_in_changes_between_members_as_percent_of_their_mean_size": 20.9}}}, {"quantity": "the energy to take off H₂O(g), in eV", "methods_and_checks": ["r²SCAN+rVV10. Each value is one local removal from the lowest structure that a search found, with ligands from within 5 Å. What stays behind was only relaxed, so a value is an upper bound, and can jump by several eV between members with the atom that was within reach and how well its hole heals. All the methods share those structures, so their agreement doesn't make such a jump a trend in etching. None has been checked against a measurement. RPBE, rev-vdW-DF2 and HSE06 are single points on the r²SCAN+rVV10 structures and lattice, and of those only rev-vdW-DF2 has dispersion. The cell keeps the untreated lattice, so a modified layer can be strained. Energies have no zero-point, thermal or spin–orbit terms, and none is a barrier."], "members": [{"member": "1.5 per nm², or 1 for each (1×1) cell of the unreconstructed face", "note": "Bonds cut: 3 Ga–O, 1 O–H and 1 F–H. It had none of its 2 ligands, and took 2 from other atoms. With the rest in its lowest known form it would be 0.39 eV in r²SCAN+rVV10.", "r²SCAN+rVV10": 1.99, "RPBE": 1.32, "rev-vdW-DF2": 1.82, "HSE06": 1.73}, {"member": "2.9 per nm², or 2 for each (1×1) cell of the unreconstructed face", "note": "Bonds cut: 1 O–H. It had 2 of its 2 ligands already. With the rest in its lowest known form it would be 1.77 eV in r²SCAN+rVV10.", "r²SCAN+rVV10": 2.05, "RPBE": 1.26, "rev-vdW-DF2": 1.84, "HSE06": 1.8}, {"member": "4.4 per nm², or 3 for each (1×1) cell of the unreconstructed face", "note": "Bonds cut: 1 Ga–O. It had 2 of its 2 ligands already.", "r²SCAN+rVV10": 1.85, "RPBE": 1.03, "rev-vdW-DF2": 1.59, "HSE06": 1.53}, {"member": "5.8 per nm², or 4 for each (1×1) cell of the unreconstructed face", "note": "Bonds cut: 1 Ga–O. It had 2 of its 2 ligands already.", "r²SCAN+rVV10": 1.42, "RPBE": 0.76, "rev-vdW-DF2": 1.24, "HSE06": 1.08}], "agreement": {"margin": 0.03, "all methods": {"on_each_member's_sign": {"agree": 4, "disagree": 0}, "on_each_pair's_order": {"agree": 5, "disagree": 1}}, "RPBE against r²SCAN+rVV10": {"on_each_member's_sign": {"agree": 4, "disagree": 0}, "on_each_pair's_order": {"agree": 5, "disagree": 1}, "mean_difference": -0.735, "mean_absolute_difference_as_percent_of_the_mean_size": 40.2, "mean_absolute_difference_in_changes_between_members_as_percent_of_their_mean_size": 29.6}, "rev-vdW-DF2 against r²SCAN+rVV10": {"on_each_member's_sign": {"agree": 4, "disagree": 0}, "on_each_pair's_order": {"agree": 5, "disagree": 0, "too_close_to_tell": 1}, "mean_difference": -0.205, "mean_absolute_difference_as_percent_of_the_mean_size": 11.2, "mean_absolute_difference_in_changes_between_members_as_percent_of_their_mean_size": 14.8}, "HSE06 against r²SCAN+rVV10": {"on_each_member's_sign": {"agree": 4, "disagree": 0}, "on_each_pair's_order": {"agree": 6, "disagree": 0}, "mean_difference": -0.292, "mean_absolute_difference_as_percent_of_the_mean_size": 16.0, "mean_absolute_difference_in_changes_between_members_as_percent_of_their_mean_size": 16.3}}}]}